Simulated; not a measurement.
{"formula": "Cs3Cm(PO4)2", "space_group": "P-3m1", "property": "orbital make-up of the electronic states", "method": {"name": "r²SCAN, with Löwdin's projections of the states", "program": "our DFT code", "known_error": "In our tests on 61 crystals, our DFT code and VASP agreed within 0.05 eV on a centre and 1 point on a share nine times in ten, but another choice of orbitals often changes a share by 10 to 60% of itself, and typically moves a centre by 0.1 eV, or by 0.3 for an early metal's d and 0.7 for a metal's p."}, "notes": ["Our DFT code projects the states on free atoms' orbitals, made orthogonal by Löwdin's method, and our own script averages over energy, so counts and shares are approximate.", "A shell's centre is the mean energy of the middle 80% of its filled states, over all its element's atoms, and its marks are the means around their 10% and 90% points. Its count includes its share of the bonds, so a formally empty shell has one too.", "What a shell has below the lowest energy that is counted, as in the 2s bands of N, O and F, is left out, so its count can be short.", "Energies are from the valence-band top, and states are counted down to −12 eV, or −17 for Cs 5p. A shell may have gaps between its marks, so its centre is a mean and needn't be a level. Weight in a distant band can pull a mark far out, and the centre too.", "In reality the 5f states of Cm are much changed by spin–orbit coupling and by correlation, which are left out, so their figures are only a rough guide.", "The shares of the highest filled and the lowest empty state are means over any states that are degenerate with them. Those within 0.3 eV can differ, since a flatter band nearby can outweigh that state.", "The rest of the states lies in shells that aren't named, such as most elements' outer s, or in no orbital, as between the atoms. Most metals' empty p shells aren't projected on, so their neighbours' counts and shares take in part of that weight.", "The empty d shell of Cs isn't projected on, so the other atoms' shares take in part of that weight.", "The d shell of Cm is wide enough to take in part of the neighbours' states, so its weight in the filled states can be too high.", "These states are calculated without spin–orbit coupling, which would split Cs 5p.", "The remaining notes are on the crystal's structure and ground state.", "Nearly all the compounds of Cm from which the hull is built are copies of like elements' compounds, so a missing competing phase is likelier than usual.", "The gap in r²SCAN is typically 20 to 30% too narrow, by our tests.", "With spin–orbit coupling a gap in r²SCAN is usually too narrow, so it needn't be nearer the real one than the gap without.", "r²SCAN can choose the wrong magnetic order, or give one to a crystal that really has none."], "caution": "The crystal's structure or ground state is in some doubt; see the notes after the results.", "values": {"filled_shells": {"Cs 5p": {"electrons_per_atom": 5.9, "centre_eV": -7.21, "lower_mark_eV": -8.0, "upper_mark_eV": -5.8}, "Cm 6d": {"electrons_per_atom": 1.2, "centre_eV": -4.15, "lower_mark_eV": -7.7, "upper_mark_eV": -1.3}, "Cm 5f": {"electrons_per_atom": 7.1, "centre_eV": -0.74, "lower_mark_eV": -2.0, "upper_mark_eV": -0.2}, "P 3p": {"electrons_per_atom": 1.1, "centre_eV": -5.08, "lower_mark_eV": -6.7, "upper_mark_eV": -3.0}, "O 2p": {"electrons_per_atom": 5.0, "centre_eV": -2.76, "lower_mark_eV": -6.2, "upper_mark_eV": -0.7}}, "shares_within_0.3_eV_of_the_valence_band_top_percent": {"Cm 5f": 55, "O 2p": 43, "the rest": 2}, "shares_within_0.3_eV_of_the_conduction_band_bottom_percent": {"Cm 5f": 97, "O 2p": 1, "the rest": 1}, "shares_of_the_highest_filled_state_percent": {"Cm 5f": 50, "O 2p": 48, "the rest": 2}, "shares_of_the_lowest_empty_state_percent": {"Cm 5f": 98, "the rest": 2}}, "structure": {"cell": {"a": 5.875, "c": 8.607}, "sites": [["Cs", "1a", 0, 0, 0], ["Cs", "2d", "1/3", "2/3", 0.2323], ["Cm", "1b", 0, 0, 0.5], ["P", "2d", "1/3", "2/3", 0.7159], ["O", "2d", "1/3", "2/3", 0.8929], ["O", "6i", 0.1896, 0.8104, 0.6546]], "relaxed_in": "r²SCAN", "starting_structure": "a guess, made by putting other elements into another crystal's structure, with its cell estimated from like compounds, by learned potentials and a fit to DFT's volumes"}, "ground_state": {"method": "r²SCAN", "program": "our DFT code", "energy_above_hull_meV_per_atom": 0, "magnetic_order": "antiferromagnetic", "kind_of_order_is_decided_in_this_method": false}, "notes_on_the_results": {"notes": ["The highest energy at which Cs 5p holds most of the states is −6.50 eV, and the next band begins 0.50 eV above that.", "The remaining notes are on the crystal's structure and ground state.", "The magnetic order is undecided, since the lowest states are too close to rank with confidence.", "The gap depends on the order: in r²SCAN and on the same k-points, another state, with a net moment of 7.0 μB per formula unit, has a gap that is 0.08 eV narrower."]}, "run_times": {"this_property": ["Our DFT code, r²SCAN single point with density of states (28 atoms, 75 k-points, 700-point k-mesh for the density of states, spin-polarised): 8.0 min on 16 vCPUs (Intel Xeon)."]}}